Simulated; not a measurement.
{"formula": "CaYF5", "space_group": "C2/c", "property": "elastic stiffness", "method": {"name": "r²SCAN, from the stresses under small strains with the atoms relaxed, at 0 K", "program": "dft", "known_error": "In our tests of r²SCAN on semiconductors and insulators without moments, the bulk modulus was typically 6% from the measured one (167 crystals), and the shear modulus 4%, mostly too high (57)."}, "notes": ["The remaining notes are on the crystal's structure and ground state.", "The gap of a halide in r²SCAN is typically 25 to 35% too narrow, by our tests."], "caution": "Some of these results are doubtful; see the notes after them.", "values": {"bulk_modulus_GPa": null, "shear_modulus_GPa": null, "young_modulus_GPa": null, "poisson_ratio": null, "elastically_stable": null, "elastic_constants_GPa": null, "density_g_per_cm3": 4.21}, "structure": {"cell": {"a": 4.204, "b": 15.231, "c": 5.536, "beta": 94.11}, "sites": [["Ca", "4e", 0, 0.1804, 0.25], ["Y", "4e", 0, 0.4222, 0.25], ["F", "4e", 0, 0.8721, 0.25], ["F", "8f", 0.0019, 0.3054, 0.9957], ["F", "8f", 0.2406, 0.4576, 0.6119]], "relaxed_in": "r²SCAN", "starting_structure": "a guess, made by putting other elements into another crystal's structure, and relaxing or resizing it with learned potentials"}, "ground_state": {"method": "r²SCAN", "program": "dft", "energy_above_hull_meV_per_atom": 51, "magnetic_order": "none"}, "notes_on_the_results": {"notes": ["A strain of about 1% moves atoms by up to 0.19 Å, too far for the stresses to be taken as linear in it, so there are no reliable elastic constants. The crystal is very soft along that motion, or unstable. Atoms of the site F1, counting that element's sites in the structure's order, move furthest, one of them roughly along c, under the strain ε₅ = −1.5%, ε₆ = +1.5% (x along a and y in the plane of a and b).", "A linear fit to the stresses all the same gives, in GPa, C₁₁ = 154, C₁₂ = 56.0, C₁₃ = 70.6, C₂₂ = 162, C₂₃ = 57.3, C₃₃ = 120, C₄₄ = −26.0, C₅₅ = 38.6, C₆₆ = −21.8, C₁₅ = 33.6, C₂₅ = 15.0, C₃₅ = 20.1, C₄₆ = 54.3 (atoms relaxed under strains of about 1%, x along a and y in the plane of a and b). By those the crystal would be mechanically unstable, but such a fit can't show that it is. These numbers may be far off, and don't count as results."]}, "run_times": {"this_property": ["r²SCAN relaxation in a fixed cell for the elastic constants, 8 runs (14 atoms, 108 k-points): from 10 s (5 steps) to 18 s (6 steps) on 16 vCPUs (AMD EPYC), summing to 1.7 min."]}}